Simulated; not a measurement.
{"property": "ideal shear strength", "host": "HfO2", "host_structure": "polar orthorhombic", "load": "shear on (0 0 1) along [0 1 0]", "series": ["Ideal strengths of polar orthorhombic HfO2", "The ideal strength of polar orthorhombic crystals in shear on (0 0 1) along [0 1 0]"], "definition": "The crystal's (0 0 1) planes, whose normal is z, are sheared evenly towards [0 1 0], which is x, with its atoms and the other five stresses relaxed. The ideal strength is the first peak of the true stress against the engineering strain, along a path that keeps the cell's periodicity and the symmetry that the load leaves. It is an upper bound for a crystal with no defects, and real ones usually fail far below it.", "method": "r²SCAN, PBEsol and RPBE each relaxed the crystal and followed its own path, in VASP 6.6.1 (a patched build), in a cell of 12 atoms with 128 k-points and Gaussian smearing of 0.07 eV. All values are from plane waves to 600 eV and the PAW datasets Hf_sv_GW and O_GW_new. Stresses were corrected for the basis's Pulay stress. An optimiser of ours relaxed whatever the load's symmetry leaves free, until what was left should change the stress by about 1% or 0.02 GPa, though a point, even the peak, can be some 6% high where the crystal is about to give way. The highest point was then nudged, within that symmetry, and relaxed again more tightly. A fall of under 2% or 0.03 GPa isn't counted as a peak. The peak is the highest calculated point, so its strain can be off by half a step, and its stress can be about 2% low. HSE06 is a single point at r²SCAN's peak, on 27 k-points. Its stress is the slope of its energy along that path, with r²SCAN's change to the finer mesh added, so it only estimates its own peak. The runs had no spin. r²SCAN's path was tested near its highest stress, and further back if it was unstable there. The test took the phonons by finite displacements (Phonopy), at Γ alone, and long waves in every direction from the elastic constants under that stress. It misses instabilities at other wavevectors, and any that has healed by that strain. Wavevectors are in the conventional cell's reciprocal vectors. Gaps are those on the k-mesh. There is no spin–orbit coupling, zero-point motion or temperature.", "known_errors": "On the cases calculated so far, the main method missed its check against published measurements, most of them taken from abstracts or at second hand: a crystal's lowest limit in shear differed from the stress at an indenter's first pop-in by 38% (1.9 GPa) at the median of 22 crystals, and was the higher in 12, and the order was right in 83% of the pairs whose measurements differ by over 30%. In a sample of cases, a finer k-mesh with less smearing moved most peaks by under 1%, but several metals' by up to 7%. Where a curve pauses, the mesh can also decide whether that pause counts as the first peak, and so change the value severalfold. Single points in a second code, our DFT code, on the same structures gave most peak stresses within 2%, and all over 1 GPa within 6%. Where PBEsol's peak was estimated in the same way as HSE06's, as a test, it missed that functional's own by 1% at the median, but by over 10% in a few cases.", "peak_stress_GPa": {"r2SCAN": 9.55, "PBEsol": 8.97, "RPBE": 7.41, "HSE06": 9.56}, "agreement": "The methods span 2.15 GPa, or 24% of their mean size.", "strain_at_the_peak_percent": {"r2SCAN": 10.9, "PBEsol": 10.9, "RPBE": 10.1}, "how_the_path_ends": {"r2SCAN and PBEsol": "The stress falls steeply or the crystal gives way between the peak and a strain of 11.4%.", "RPBE": "The stress passes through a smooth peak."}, "earlier_instability": "In r²SCAN no tested phonon or long wave is clearly unstable at a strain of 10.5%, where the stress is 99% of its highest.", "peak_stress_over_modulus_under_this_load_r2SCAN": 0.095, "unstrained_crystal": {"space_group": "Pca2_1 (29)", "conventional_cell_to_which_the_indices_refer": {"r2SCAN": {"a_ang": 5.237, "b_ang": 5.026, "c_ang": 5.052}, "PBEsol": {"a_ang": 5.225, "b_ang": 5.017, "c_ang": 5.039}, "RPBE": {"a_ang": 5.339, "b_ang": 5.099, "c_ang": 5.135}}, "modulus_under_this_load_from_the_elastic_constants_r2SCAN_GPa": 100, "the_same_from_a_parabola_through_the_path's_first_three_points_r2SCAN_GPa": 100, "structure_r2SCAN": {"cell_ang": [[0.0, -5.237, 0.0], [5.026, 0.0, 0.0], [0.0, 0.0, 5.052]], "atoms_ang": ["Hf 1.344 -0.172 1.256", "Hf 3.682 -5.065 3.782", "Hf 3.682 -2.791 1.256", "Hf 1.344 -2.446 3.782", "O 0.356 -1.924 0.554", "O 4.669 -3.313 3.080", "O 4.669 -4.542 0.554", "O 0.356 -0.695 3.080", "O 2.711 -1.223 -0.007", "O 2.315 -4.014 2.519", "O 2.315 -3.842 -0.007", "O 2.711 -1.395 2.519"]}}, "path_r2SCAN": {"columns": ["strain_percent", "stress_GPa", "energy_meV_per_atom", "volume_change_percent", "strain_along_z_percent", "the_Hf–O_bond_that_stretches_most_ang", "gap_eV"], "rows": ["0.0 | 0.0 | 0.0 | 0.0 | 0.0 | 2.227 | 4.94", "1.4 | 1.4 | 0.7 | 0.0 | 0.0 | 2.238 | 4.93", "3.5 | 3.47 | 4.2 | 0.0 | 0.0 | 2.258 | 4.88", "7.0 | 6.75 | 16.6 | 0.1 | 0.1 | 2.301 | 4.78", "8.8 | 8.23 | 25.7 | 0.3 | 0.2 | 2.331 | 4.72", "10.5 | 9.42 | 36.3 | 0.4 | 0.3 | 2.376 | 4.66", "10.9 | 9.55 | 39.1 | 0.5 | 0.4 | 2.402 | 4.64"]}, "tests_of_stability_r2SCAN": {"columns": ["strain_percent", "lowest_phonon", "stiffness_of_the_softest_long_wave_GPa"], "rows": ["10.5 | 2.21 THz at Γ | 48.3"]}, "path_PBEsol_strain_percent_and_stress_GPa": "0.0 0.0; 1.4 1.31; 3.5 3.25; 7.0 6.32; 8.8 7.72; 10.5 8.81; 10.9 8.97", "path_RPBE_strain_percent_and_stress_GPa": "0.0 0.0; 1.4 1.17; 3.5 2.9; 7.0 5.62; 8.8 6.78; 9.6 7.25; 10.1 7.41; 10.5 7.27", "at_the_highest_stress_r2SCAN": {"space_group": "Pc (7)", "stresses_xx_yy_zz_yz_xz_xy_GPa_tension_positive": [-0.01, -0.01, 0.0, 0.0, 9.55, 0.0], "bonds_in_the_cell_with_their_lengths_unstrained_and_here_ang": ["2 Hf–O: 2.23 to 2.40", "2 Hf–O: 2.14 to 2.23", "2 O–O: 2.52 to 2.59", "2 Hf–O: 2.12 to 2.17", "2 Hf–O: 2.03 to 2.07", "2 Hf–O: 2.24 to 2.27", "4 O–O: 2.53 to 2.56", "7 more sets", "2 Hf–O: 2.12 to 2.07", "2 Hf–O: 2.23 to 2.17", "2 Hf–O: 2.14 to 2.07"], "structure": {"cell_ang": [[0.0, -5.221, 0.0], [5.046, 0.0, 0.0], [0.553, 0.0, 5.071]], "atoms_ang": ["Hf 1.441 -0.129 1.288", "Hf 4.084 -5.041 3.781", "Hf 3.807 -2.790 1.246", "Hf 1.717 -2.481 3.823", "O 0.396 -1.848 0.565", "O 5.077 -3.339 2.996", "O 4.801 -4.491 0.461", "O 0.673 -0.762 3.101", "O 2.736 -1.200 0.040", "O 2.628 -4.049 2.557", "O 2.352 -3.781 0.021", "O 3.012 -1.411 2.575"]}}, "gaps_there_on_HSE06's_mesh_eV": {"HSE06": 5.76, "r2SCAN": 4.64}, "run_times": ["r²SCAN relaxation of the crystal, in VASP (12 atoms): 369 s on 32 vCPUs (Intel Xeon).", "r²SCAN relaxations along the path, in VASP, 2 runs (12 atoms): 777 to 1,354 s each on 32 vCPUs (AMD EPYC).", "HSE06 single point at the peak, in VASP (12 atoms): 723 s on 32 vCPUs (AMD EPYC).", "r²SCAN single point at the peak, in VASP (12 atoms): 41 s on 32 vCPUs (Intel Xeon).", "r²SCAN phonons and stiffness of the unstrained crystal, in VASP (24 atoms): 2,700 s on 32 vCPUs (AMD EPYC).", "r²SCAN phonons and stiffness of the strained crystal, in VASP (12 atoms): 1,467 s on 32 vCPUs (AMD EPYC).", "PBEsol relaxation of the crystal, in VASP (12 atoms): 151 s on 32 vCPUs (AMD EPYC).", "PBEsol relaxations along the path, in VASP (12 atoms): 1,095 s on 32 vCPUs (AMD EPYC).", "RPBE relaxation of the crystal, in VASP (12 atoms): 165 s on 32 vCPUs (Intel Xeon).", "RPBE relaxations along the path, in VASP (12 atoms): 1,127 s on 32 vCPUs (AMD EPYC)."]}